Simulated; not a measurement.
{"formula": "YNi3B", "space_group": "Imma", "property": "orbital make-up of the electronic states", "method": {"name": "r²SCAN, with Löwdin's projections of the states", "program": "our DFT code", "known_error": "In our tests on 61 crystals, our DFT code and VASP agreed within 0.05 eV on a centre and 1 point on a share nine times in ten, but another choice of orbitals often changes a share by 10 to 60% of itself, and typically moves a centre by 0.1 eV, or by 0.3 for an early metal's d and 0.7 for a metal's p."}, "notes": ["Our DFT code projects the states on free atoms' orbitals, made orthogonal by Löwdin's method, and our own script averages over energy, so counts and shares are approximate.", "A shell's centre is the mean energy of the middle 80% of its filled states, over all its element's atoms, and its marks are the means around their 10% and 90% points. Its count includes its share of the bonds, so a formally empty shell has one too.", "Energies are from the Fermi level, and states are counted down to −12 eV, or −17 for Y 4d and B 2p. A shell may have gaps between its marks, so its centre is a mean and needn't be a level. Weight in a distant band can pull a mark far out, and the centre too.", "Densities of states are of both spins, and are converged to about 5%, except beside narrow peaks and in dips. Those at the Fermi level are averaged over about 0.1 eV, so beside a steep edge they take in its tail.", "The rest of the states lies in shells that aren't named, such as most elements' outer s, or in no orbital, as between the atoms. Most metals' empty p shells aren't projected on, so their neighbours' counts and shares take in part of that weight.", "The d shell of Y is wide enough to take in part of the neighbours' states, so its weight in the filled states and at the Fermi level can be too high."], "structure": {"cell": {"a": 4.819, "b": 6.921, "c": 8.085}, "sites": [["Y", "4e", 0, 0.25, 0.4341], ["Ni", "4a", 0, 0, 0], ["Ni", "8g", 0.25, 0.5687, 0.25], ["B", "4e", 0, 0.25, 0.8705]], "relaxed_in": "r²SCAN", "starting_structure": "a guess, made by putting other elements into another crystal's structure, and relaxing or resizing it with learned potentials"}, "values": {"filled_shells": {"Y 4d": {"electrons_per_atom": 2.1, "centre_eV": -2.45, "lower_mark_eV": -5.5, "upper_mark_eV": -0.5}, "Ni 3d": {"electrons_per_atom": 8.8, "centre_eV": -2.14, "lower_mark_eV": -3.9, "upper_mark_eV": -0.9}, "B 2p": {"electrons_per_atom": 2.8, "centre_eV": -4.2, "lower_mark_eV": -6.1, "upper_mark_eV": -1.2}}, "states_at_the_fermi_level_per_eV_per_atom": 0.51, "mean_states_per_eV_per_atom_in_ranges_from_the_fermi_level": {"−1.5 to 0 eV": 1.33, "−0.3 to 0 eV": 0.5, "0 to 0.3 eV": 0.47, "0 to 1.5 eV": 0.49}, "shares_at_the_fermi_level_percent": {"Ni 3d": 51, "Y 4d": 19, "B 2p": 13, "the rest": 17}, "states_at_the_fermi_level_per_eV_per_atom_of_its_element": {"Y 4d": 0.5, "Ni 3d": 0.44, "B 2p": 0.33}}, "ground_state": {"method": "r²SCAN", "program": "our DFT code", "energy_above_hull_meV_per_atom": 30, "magnetic_order": "none"}, "notes_on_the_results": {"notes": ["Within 1.5 eV of the Fermi level the density of states, per eV and atom and averaged over about 0.1 eV, is highest (2.35) at −1.15 eV. Within 1.5 eV of the Fermi level it is lowest (0.37) at +1.30 eV."]}, "run_times": {"this_property": ["Our DFT code, r²SCAN single point with density of states (10 atoms, 9×9×9 k-mesh, 16×16×16 k-mesh for the density of states): 43 s on 16 vCPUs (AMD EPYC)."]}}